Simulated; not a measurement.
{"formula": "Ba2BN2F", "space_group": "Pnma", "property": "effective masses", "method": {"name": "r²SCAN without spin–orbit coupling or phonons, as the bare bands' conductivity masses, averaged over each edge's carriers at 300 K", "program": "The DFT code and BoltzTraP2 26.3.1", "known_error": "In our tests against HSE06 with spin–orbit coupling, r²SCAN's mean masses were 8% off for the electrons of 12 semiconductors and 13% off for the holes of nine, which were mostly too light."}, "notes": ["A carrier's mass is the harmonic mean over directions.", "The distance to the next band is the least at one k-point, among the states within 0.1 eV of the edge.", "The remaining notes are on the crystal's structure and ground state.", "The gap in r²SCAN is typically 20 to 30% too narrow, by our tests."], "values": {"electron_mass_mₑ": 0.9, "electron_masses_by_direction_mₑ": {"along b": 0.56, "along c": 1.2, "along a": 1.4}, "electron_density_of_states_mass_mₑ": 1.0, "effective_density_of_conduction_states_at_300_K_per_cm3": 2.7e+19, "conduction_bottom_at": "Γ", "distance_to_the_next_conduction_band_eV": 0.0, "hole_mass_mₑ": 1.7, "hole_masses_by_direction_mₑ": {"along b": 1.2, "along a": 1.2, "along c": 15}, "hole_density_of_states_mass_mₑ": 2.4, "effective_density_of_valence_states_at_300_K_per_cm3": 9.4e+19, "valence_top_at": "Γ", "distance_to_the_next_valence_band_eV": 0.0}, "structure": {"cell": {"a": 10.607, "b": 4.192, "c": 10.536}, "sites": [["Ba", "4c", 0.0287, 0.25, 0.1654], ["Ba", "4c", 0.1777, 0.25, 0.5144], ["B", "4c", 0.2226, 0.25, 0.8299], ["N", "4c", 0.1422, 0.25, 0.9293], ["N", "4c", 0.3111, 0.25, 0.7397], ["F", "4c", 0.4495, 0.25, 0.0949]], "relaxed_in": "r²SCAN", "starting_structure": "a guess, made by putting other elements into another crystal's structure, and relaxing or resizing it with learned potentials"}, "ground_state": {"method": "r²SCAN", "program": "dft", "energy_above_hull_meV_per_atom": 0, "magnetic_order": "none"}, "run_times": {"this_property": ["r²SCAN single point with band energies, 6 runs (24 atoms, 24 k-points): from 13 s (bands at 28 k-points) to 51 s (bands at 320 k-points) on 16 vCPUs, summing to 2.8 min.", "BoltzTraP2, band interpolation and Boltzmann transport (24 atoms, 12 bands, 479 irreducible k-points): 9 s on 4 vCPUs (Intel Xeon).", "Together these used 46 vCPU-minutes."]}}